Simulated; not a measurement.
{"property": "how strain changes a point defect's energies", "host": "4H-SiC", "formula": "SiC", "defect": "Re on a site of Si", "symbol": "Re_Si", "method": "Plane-wave PAW DFT, in a supercell of 400 sites with one k-point at Γ, Gaussian smearing of 0.01 eV and no symmetry, at 0 K and without vibrations, dispersion or spin–orbit coupling. Each charge starts from its own lowest site, structure and spin, which a search of many sites, rebonded shapes and random moves had found in r²SCAN and HSE06, without strain. HSE06 relaxed the atoms to 0.005 eV/Å without strain, and to 0.01 at each strain of the series. DD-r²SCAN and r²SCAN each moved the atoms again, without strain. Each method has its own lattice and elastic constants, and its cutoff's middle is 390 eV in HSE06, 450 eV in DD-r²SCAN and 450 eV in r²SCAN. DD-r²SCAN is a dielectric-dependent global hybrid on r²SCAN, whose 15.1% of exact exchange is the inverse of r²SCAN's optical permittivity. G₀W₀ gives only the slope of the host's gap, on r²SCAN's orbitals and lattice and among 6×6×2 k-points. Each relaxed cell was searched for lower electronic states, with an open shell's net spin held. A strained one starts from the unstrained structure and magnetic order, so another form may come lower under strain. Dipoles come from the stress less the perfect supercell's, averaged over the defect's own symmetry. Charged formation energies have Kumagai and Oba's correction, with r²SCAN's static permittivity and its slope in the strain. Their dipoles take the band edge's own slope, in place of the program's estimated offset.", "known_error": "Against measurements, and as a share of their mean size, HSE06 missed the volumes of 12 dopants in Si, Ge, GaAs and diamond by 20% on average, the pressure shifts of 16 levels in Si, Ge, GaAs and InP by 19%, and the traceless dipoles of 6 defects in Si and diamond by 26%, with every clear sign right. Most of those levels' shifts are largely the band's own. No other host was checked, and so no oxide or nitride.", "definitions": "Strain and stress are positive in tension. The conventional cell's a lies along x and its b in the plane of x and y, and tensors are listed as xx, yy, zz, yz, xz and xy. The elastic dipole is minus the formation energy's slope in the strain, with the atoms' chemical potentials fixed. The relaxation volume is that energy's slope in the pressure, where 1 Å³ is 6.24 meV/GPa. It's the crystal's change of volume at a fixed number of sites. An atom's listed neighbours are only its nearest, and may leave out bonds that are over about a tenth longer. A charged defect's values depend on where its electrons go, and have the Fermi level tied to the valence band's top unless they name the conduction band. Where a strain splits either edge, dipoles and slopes take its mean, while the series takes the highest valence state and the lowest conduction one. Under biaxial strain the crystal is a film on the named plane with a free face, and under uniaxial stress a bar along the named direction with free sides, both by linear elasticity. Slopes are for the printed orientation under each equivalent plane or direction. The series takes at each sign the one that lowers the energy most, as if the defect could turn. Each charge is oriented and turned by itself, so the difference of two charges' printed slopes needn't be a level's. The values hold only for the printed form and its copies under the host's symmetry. Any form on an unlike site or along an unlike bond (basal instead of along c, or the reverse) wasn't strained, though it can lie close in energy and have slopes of the other sign.", "notes": ["By the search it can also take the charge +2, at which it wasn't strained.", "The series has no value for the charge 0 at any strain, since its run didn't finish."], "host_crystal": {"space_group": "P6_3mc", "a_b_c_Å": {"HSE06": [3.073, 3.073, 10.056], "DD-r²SCAN": [3.069, 3.069, 10.048], "r²SCAN": [3.078, 3.078, 10.077]}, "volume_per_atom_Å3": {"HSE06": 10.28, "DD-r²SCAN": 10.25, "r²SCAN": 10.33}, "bulk_modulus_GPa": {"HSE06": 233, "DD-r²SCAN": 235, "r²SCAN": 227}, "elastic_constants_in_HSE06_GPa": {"C11": 528, "C12": 115, "C13": 58, "C33": 577, "C44": 171, "C66": 207}, "band_gap_eV": {"HSE06": 3.15, "DD-r²SCAN": 3.51, "r²SCAN": 2.61}, "gap_under_pressure_meV_per_GPa": {"HSE06": 2.4, "DD-r²SCAN": 3.0, "r²SCAN": 2.2, "G₀W₀": 4.4}, "dipole_to_add_per_unit_charge_for_the_conduction_band_in_HSE06_eV": [-2.6, -2.6, 6.7, 0.0, 0.0, 0.0]}, "states": [{"charge": 1, "net_spin_μB": 2, "structure_in_HSE06": {"point_group_within_0.04_Å": "3m", "in_words": "One Re has 4 C at 1.97 to 1.99 Å, and lies on a site of Si, which in the perfect crystal has 4 neighbours at a mean 1.88 Å. The largest moments, in μB, are 1.38 on Re.", "nearest_atoms_Å": ["Re 0.00 0.00 0.00", "C 0.00 -1.88 -0.60", "C -1.63 0.94 -0.60", "C 1.63 0.94 -0.60", "C 0.00 0.00 1.99"]}, "Bader_charges_and_volumes_in_HSE06": "Re +1.46 e and 13.5 Å³; the perfect host's C -2.87 e and 16.3 Å³; the perfect host's Si +2.87 e and 4.3 Å³", "elastic_dipole_eV": {"HSE06": [11.1, 11.1, 3.8, 0.0, 0.0, 0.0], "DD-r²SCAN": [11.3, 11.3, 4.1, 0.0, 0.0, 0.0], "r²SCAN": [11.2, 11.2, 4.1, 0.0, 0.0, 0.0]}, "relaxation_volume_Å3": {"HSE06": 6.0, "DD-r²SCAN": 6.1, "r²SCAN": 6.2}, "relaxation_volume_with_the_Fermi_level_at_the_conduction_band_Å3": {"HSE06": 6.3, "DD-r²SCAN": 6.5, "r²SCAN": 6.6}, "slopes_of_the_formation_energy": {"meV_per_%_of_biaxial_strain": {"(0 0 1)": {"HSE06": -214, "DD-r²SCAN": -219, "r²SCAN": -217}}, "meV_per_%_of_strain_under_uniaxial_stress": {"[1 0 0], [1 1 0], [0 1 0]": {"HSE06": -85, "DD-r²SCAN": -87, "r²SCAN": -87}}}}, {"charge": 0, "net_spin_μB": 1, "structure_in_HSE06": {"point_group_within_0.04_Å": "m", "in_words": "One Re has 4 C at 1.99 to 2.01 Å, and lies on a site of Si, which in the perfect crystal has 4 neighbours at a mean 1.89 Å. The largest moments, in μB, are 0.71 on Re.", "nearest_atoms_Å": ["Re 0.00 0.00 0.00", "C -1.63 0.94 -0.67", "C 1.62 0.93 -0.70", "C 0.00 -1.87 -0.70", "C -0.02 0.01 2.01"]}, "Bader_charges_and_volumes_in_HSE06": "Re +1.24 e and 14.3 Å³", "elastic_dipole_eV": {"HSE06": [10.4, 9.0, 9.6, 0.4, -0.6, -1.2], "DD-r²SCAN": [10.7, 9.3, 9.9, 0.4, -0.6, -1.2], "r²SCAN": [10.3, 8.9, 9.3, 0.3, -0.6, -1.2]}, "relaxation_volume_Å3": {"HSE06": 6.6, "DD-r²SCAN": 6.8, "r²SCAN": 6.7}, "slopes_of_the_formation_energy": {"meV_per_%_of_biaxial_strain": {"(0 0 1)": {"HSE06": -175, "DD-r²SCAN": -182, "r²SCAN": -176}}, "meV_per_%_of_strain_under_uniaxial_stress": {"[1 0 0], [0 1 0]": {"HSE06": -77, "DD-r²SCAN": -80, "r²SCAN": -79}, "[1 1 0]": {"HSE06": -53, "DD-r²SCAN": -56, "r²SCAN": -53}}}}, {"charge": -1, "net_spin_μB": 0, "structure_in_HSE06": {"point_group_within_0.1_Å": "3m", "in_words": "One Re has 4 C at 2.02 Å, and lies on a site of Si, which in the perfect crystal has 4 neighbours at a mean 1.89 Å.", "nearest_atoms_Å": ["Re 0.00 0.00 0.00", "C 0.00 0.00 2.02", "C -1.62 0.94 -0.76", "C 1.62 0.94 -0.76", "C 0.00 -1.87 -0.76"]}, "Bader_charges_and_volumes_in_HSE06": "Re +1.05 e and 14.8 Å³", "elastic_dipole_eV": {"HSE06": [9.6, 9.6, 12.7, 0.0, 0.0, 0.0], "DD-r²SCAN": [10.0, 10.0, 13.3, 0.0, 0.0, 0.0], "r²SCAN": [9.5, 9.5, 12.2, 0.0, 0.0, 0.0]}, "relaxation_volume_Å3": {"HSE06": 7.4, "DD-r²SCAN": 7.6, "r²SCAN": 7.3}, "relaxation_volume_with_the_Fermi_level_at_the_conduction_band_Å3": {"HSE06": 7.0, "DD-r²SCAN": 7.1, "r²SCAN": 7.0}, "slopes_of_the_formation_energy": {"meV_per_%_of_biaxial_strain": {"(0 0 1)": {"HSE06": -167, "DD-r²SCAN": -175, "r²SCAN": -168}}, "meV_per_%_of_strain_under_uniaxial_stress": {"[1 0 0], [1 1 0], [0 1 0]": {"HSE06": -66, "DD-r²SCAN": -70, "r²SCAN": -67}}}}], "levels": [{"transition": "(+1/0)", "notes": ["These charges' lowest forms are different centres, on unlike sites. So this level and its shifts hold only if the defect can move from one to the other."], "above_the_valence_band_eV": {"HSE06": 1.94, "DD-r²SCAN": 2.15, "r²SCAN": 1.61}, "growth_of_its_distance_from_the_valence_band_meV_per_GPa": {"HSE06": 4, "DD-r²SCAN": 5, "r²SCAN": 3}, "growth_of_its_distance_from_the_conduction_band_meV_per_GPa": {"HSE06": -2, "DD-r²SCAN": -2, "r²SCAN": -1}}, {"transition": "(0/-1)", "above_the_valence_band_eV": {"HSE06": 2.58, "DD-r²SCAN": 2.77, "r²SCAN": 2.14}, "growth_of_its_distance_from_the_valence_band_meV_per_GPa": {"HSE06": 4, "DD-r²SCAN": 5, "r²SCAN": 4}, "growth_of_its_distance_from_the_conduction_band_meV_per_GPa": {"HSE06": -2, "DD-r²SCAN": -2, "r²SCAN": -2}}], "agreement_of_the_methods": "Each of the defect's volumes and slopes has 3 methods. Of the 14 that aren't close to zero, they agree on every sign, and their range is a median 4% of the largest size. They agree on the order of the charges' volumes.", "series_in_HSE06": {"hydrostatic_pressure": {"volume_change_%": [-1.5, 0.0, 1.5], "pressure_GPa": [3.6, 0.0, -3.38], "band_gap_eV": [3.154, 3.146, 3.137], "charge_+1": {"change_in_formation_energy_meV": [132, 0, -127], "the_same_at_the_conduction_band_meV": [140, 0, -136], "mean_distance_from_Re_to_its_4_nearest_C_Å": [1.97, 1.977, 1.983]}, "charge_0": {"change_in_formation_energy_meV": [null, 0, null], "mean_distance_from_Re_to_its_4_nearest_C_Å": [null, 1.999, null]}, "charge_-1": {"change_in_formation_energy_meV": [162, 0, -157], "mean_distance_from_Re_to_its_4_nearest_C_Å": [2.013, 2.02, 2.027]}, "(+1/0)_between_different_centres_above_the_valence_band_eV": [null, 1.936, null], "(0/-1)_above_the_valence_band_eV": [null, 2.584, null]}, "biaxial_strain_on_(0 0 1)": {"strain_%": [-2.0, -1.0, 0.0, 1.0, 2.0], "stress_GPa": [-13.71, -6.58, 0.0, 6.06, 11.62], "volume_change_per_unit_strain": 1.8, "band_gap_eV": [2.986, 3.073, 3.146, 3.145, 3.042], "rise_of_the_valence_top_beyond_its_mean_slope_meV": [14, 3, 0, 62, 158], "charge_+1": {"change_in_formation_energy_meV": [441, 218, 0, -152, -269], "the_same_at_the_conduction_band_meV": [282, 145, 0, -153, -373], "mean_distance_from_Re_to_its_4_nearest_C_Å": [1.96, 1.968, 1.977, 1.986, 1.995]}, "charge_0": {"change_in_formation_energy_meV": [null, null, 0, null, null], "mean_distance_from_Re_to_its_4_nearest_C_Å": [null, null, 1.999, null, null]}, "charge_-1": {"change_in_formation_energy_meV": [315, 162, 0, -229, -490], "mean_distance_from_Re_to_its_4_nearest_C_Å": [2.005, 2.012, 2.02, 2.028, 2.036]}, "(+1/0)_between_different_centres_above_the_valence_band_eV": [null, null, 1.936, null, null], "(0/-1)_above_the_valence_band_eV": [null, null, 2.584, null, null]}, "uniaxial_stress_along_[1 0 0]_unless_another_is_named": {"strain_%": [-1.0, 0.0, 1.0], "stress_GPa": [-5.12, 0.0, 4.87], "volume_change_per_unit_strain": 0.71, "band_gap_eV": [3.04, 3.146, 3.068], "rise_of_the_valence_top_beyond_its_mean_slope_meV": [55, 0, 50], "charge_+1": {"change_in_formation_energy_meV": [137, 0, -38], "the_same_at_the_conduction_band_meV": [31, 0, -115], "mean_distance_from_Re_to_its_4_nearest_C_Å": [1.973, 1.977, 1.98]}, "charge_0": {"change_in_formation_energy_meV": [null, 0, null], "mean_distance_from_Re_to_its_4_nearest_C_Å": [null, 1.999, null]}, "charge_-1": {"change_in_formation_energy_meV": [8, 0, -118], "mean_distance_from_Re_to_its_4_nearest_C_Å": [2.017, 2.02, 2.023]}, "(+1/0)_between_different_centres_above_the_valence_band_eV": [null, 1.936, null], "(0/-1)_above_the_valence_band_eV": [null, 2.584, null]}}, "run_times": ["HSE06 relaxation and search for lower states of the perfect supercell, in the DFT code (400 atoms): 36 s on one H200.", "HSE06 relaxation and search for lower states, in the DFT code, 3 runs (400 atoms): 31 to 103 s each on one H200.", "HSE06 relaxations and searches for lower states under strain of the perfect supercell, in the DFT code, 3 runs (400 atoms): 63 to 113 s each on one H200.", "HSE06 relaxations and searches for lower states under strain, in the DFT code, 2 runs (400 atoms): 221 to 331 s each on one H200.", "HSE06 relaxations and searches for lower states under strain of the perfect supercell, in the DFT code (400 atoms): 61 s on one H100.", "DD-r²SCAN relaxation and search for lower states of the perfect supercell, in the DFT code (400 atoms): 45 s on one H100.", "DD-r²SCAN relaxation and search for lower states, in the DFT code, 3 runs (400 atoms): 46 to 144 s each on one H100.", "r²SCAN relaxation and search for lower states of the perfect supercell, in the DFT code (400 atoms): 122 s on 16 vCPUs (AMD EPYC).", "r²SCAN relaxation and search for lower states, in the DFT code, 3 runs (400 atoms): 274 to 646 s each on 16 vCPUs (AMD EPYC 9755)."]}